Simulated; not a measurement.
{"material": "A monolayer of CuGaP₂Se₆, of CuInP₂S₆'s type, in a vertical field", "series": ["A monolayer of CuGaP₂Se₆, of CuInP₂S₆'s type: the vertical field changes"], "method": "Plane-wave PAW DFT in VASP, for free-standing layers, in r²SCAN+rVV10, PBEsol and LDA at 600 eV and 6×6 k-points. Each method's structures were relaxed with no field or carriers, and their atoms are held, so only the electrons respond. A uniform field is applied across the layers, with a dipole correction. The stated field is the one in the vacuum, which is D/ε₀, and is positive upward. HSE06 gives single points on the r²SCAN+rVV10 structures, at 450 eV and 3×3 k-points. Levels are generalised Kohn–Sham ones, on the mesh and the lines of symmetry, or for HSE06 on its mesh and at the main method's edges and valleys. There is no spin or spin–orbit coupling. Each layer's type of structure is assumed, and it may never have been made in that form. The FFT grids are set by hand, so that compared runs share them, and VASP warns wherever one is under its accurate size.", "definitions": "The cell is hexagonal, with 10 atoms. The polar shift is the height of the mobile ion (Cu or Ag) over the middle of the chalcogens' two planes. The top of the reversal is the highest point of the path by which every cell reverses at once, with the lattice held and with no field or carriers. Its mirror image is then as high, and a path through a symmetric midway form crosses both. The opposite polarity is the polar form's mirror image, and so has these gaps and energies, and the opposite steps, at the opposite fields. The potential's step is the electrostatic potential in the vacuum above less that below, and so is positive where the dipole points up. Here the applied field's own drop is taken out, so the step has the layers' own dipole and the induced one. The screened thickness is the step's slope against the field, which for a uniform slab is its thickness times 1 − 1/ε. A gap is null where it wasn't calculated, or where the vacuum's own levels come near the conduction edge. Each list runs over the stated points.", "known_errors": ["The response to a field wasn't checked against measurements.", "With the atoms held, the lattice's own response is missing.", "Band edges and gaps weren't checked against measurements. These methods' gaps, HSE06's included, are usually under a free layer's quasiparticle gap."], "fields_V_per_nm": [-2, -1, -0.4, 0, 0.4, 1, 2], "polar form": {"potential's_step_mV": {"r²SCAN+rVV10": [-726.1, -182.6, 143.5, 360.9, 578.2, 904.3, 1447.8], "PBEsol": [-770.2, -219.3, 111.5, 331.8, 552.2, 882.7, 1433.8], "LDA": [-770.0, -219.9, 110.4, 330.4, 550.4, 880.4, 1430.7], "HSE06": [-721.2, null, null, 358.7, null, null, 1438.7]}, "screened_thickness_A": {"r²SCAN+rVV10": 5.43, "PBEsol": 5.51, "LDA": 5.5, "HSE06": 5.4}, "gap_eV": {"r²SCAN+rVV10": [1.243, 1.24, 1.237, 1.235, 1.233, 1.23, 1.223], "PBEsol": [0.929, 0.929, 0.928, 0.928, 0.927, 0.925, 0.922], "LDA": [0.91, 0.909, 0.908, 0.907, 0.906, 0.904, 0.899], "HSE06": [1.858, null, null, 1.885, null, null, 1.876]}}, "energies_meV_per_cell": {"the top of the reversal over the polar form": {"r²SCAN+rVV10": [75.98, 82.67, 86.74, 89.49, 92.26, 96.46, 103.56], "PBEsol": [21.89, 26.51, 29.34, 31.26, 33.19, 36.14, 41.15], "LDA": [17.52, 19.78, 21.18, 22.13, 23.09, 24.57, 27.1]}, "the mirror image of the reversal's top over the polar form": {"r²SCAN+rVV10": [75.98, 82.67, 86.75, 89.49, 92.26, 96.46, 103.56], "PBEsol": [16.13, 23.63, 28.19, 31.26, 34.35, 39.02, 46.91], "LDA": [2.69, 12.36, 18.21, 22.13, 26.06, 31.99, 41.94]}}, "r²SCAN+rVV10_structure_of_the_polar_form": {"cell_A": [[5.4708, -3.1586, 0.0], [5.4708, 3.1586, 0.0], [0.0, 0.0, 18.0]], "fractional_positions": {"Cu": "0.3333 0.3333 0.5697", "Ga": "0.6667 0.6667 0.4869", "P": "0.0000 0.0000 0.5605; 0.0000 0.0000 0.4370", "Se": "0.9613 0.3546 0.5948; 0.6685 0.3373 0.4057; 0.6841 0.9613 0.5948; 0.9942 0.6685 0.4057; 0.3546 0.6841 0.5948; 0.3373 0.9942 0.4057"}}, "run_times": ["r²SCAN+rVV10 relaxation in VASP, 10 runs (10 atoms): 527 to 1,912 s each on 16 vCPUs (AMD EPYC).", "r²SCAN+rVV10 relaxation in VASP, 2 runs (10 atoms): 1,243 to 1,520 s each on 32 vCPUs (AMD EPYC).", "r²SCAN+rVV10 elastic band in VASP, 2 runs (10 atoms): 807 to 1,814 s each on 32 vCPUs (AMD EPYC).", "r²SCAN+rVV10 single point and bands in a field in VASP, 12 runs (10 atoms): 348 to 602 s each on 32 vCPUs (AMD EPYC, Intel Xeon).", "r²SCAN+rVV10 single point and bands in VASP, 2 runs (10 atoms): 386 to 411 s each on 32 vCPUs (AMD EPYC).", "PBEsol relaxation in VASP, 2 runs (10 atoms): 370 to 861 s each on 8 vCPUs (AMD EPYC, Intel Xeon).", "PBEsol relaxation in VASP, 6 runs (10 atoms): 713 to 1,392 s each on 16 vCPUs (AMD EPYC, Intel Xeon).", "PBEsol elastic band in VASP, 3 runs (10 atoms): 1,076 to 2,297 s each on 32 vCPUs (AMD EPYC, Intel Xeon).", "PBEsol single point and bands in a field in VASP, 6 runs (10 atoms): 160 to 325 s each on 16 vCPUs (AMD EPYC, Intel Xeon).", "PBEsol single point and bands in VASP (10 atoms): 254 s on 16 vCPUs (AMD EPYC).", "PBEsol single point and bands in a field in VASP, 6 runs (10 atoms): 145 to 254 s each on 32 vCPUs (AMD EPYC).", "PBEsol single point and bands in VASP (10 atoms): 138 s on 32 vCPUs (AMD EPYC).", "LDA relaxation in VASP, 2 runs (10 atoms): 313 to 704 s each on 8 vCPUs (AMD EPYC, Intel Xeon).", "LDA relaxation in VASP, 6 runs (10 atoms): 590 to 1,097 s each on 16 vCPUs (AMD EPYC, Intel Xeon).", "LDA elastic band in VASP, 2 runs (10 atoms): 1,344 to 1,865 s each on 32 vCPUs (AMD EPYC, Intel Xeon).", "LDA single point and bands in a field in VASP, 6 runs (10 atoms): 136 to 186 s each on 16 vCPUs (AMD EPYC).", "LDA single point and bands in VASP (10 atoms): 153 s on 16 vCPUs (AMD EPYC).", "LDA single point and bands in a field in VASP, 6 runs (10 atoms): 142 to 216 s each on 32 vCPUs (AMD EPYC).", "LDA single point and bands in VASP (10 atoms): 108 s on 32 vCPUs (AMD EPYC).", "HSE06 single point in VASP, 3 runs (10 atoms): 401 to 648 s each on 32 vCPUs (AMD EPYC, Intel Xeon)."]}